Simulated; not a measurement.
{"reaction": "MoO2I2 + HCl → MoO(OH)ClI2", "what": "Addition in the gas: the H–Cl bond of HCl adds across Mo=O, with Cl going to Mo.", "about": "One reaction of two uncharged molecules in the gas. The first is a precursor for atomic layer or chemical vapour deposition, a fragment of one or the product of its earlier exchanges, and the other a co-reactant, etchant, by-product or radical that it may meet. Such reactions run where doses overlap, and are only analogues of those on a surface. The reaction was listed by rule, so the same pair may react faster in another way, and its molecules may never have been made. Each is taken as a monomer, though some, such as BH3 and many of Al's, dimerise. Formulas show which atoms are joined, and no multiple bonds.", "method": {"program": "PySCF 2.15.1, in Gaussian basis sets with density fitting. Elements beyond Kr have scalar-relativistic core potentials, and lighter ones no relativity.", "search": "The learned potential OrbMol-v2 searched each molecule's shapes, conformers and spins. It sought the path from random guesses with the bonds half made, and by drawing the free molecules together, and followed each saddle down on both sides. Isomers of one complex are taken to interconvert freely.", "structures": "The lowest few forms of each molecule and the lowest path's saddles were relaxed in ωB97X-D3(BJ), in def2-TZVP with def2-SVP on C and H. So were that path's intermediates, and the reactants' complex and the deepest one where the potential binds them by over 34 kJ/mol, in one whole spin. That functional also gave the harmonic vibrations (by finite differences), the dipoles, the Mayer bond orders and the Hirshfeld charges, whose free atoms are spherical, spin-restricted Hartree–Fock ones.", "energies": "Single points on those structures in def2-TZVPD, with no counterpoise correction. ωB97M-V is the main method, and each molecule has the spin that is lowest in it. Open shells are unrestricted, and so is a singlet saddle, pair's complex or molecule with a partly filled d shell, where ωB97X-D3(BJ) finds that lower. Those states were tested for stability only in that functional, from which the others start. The d⁰ molecules of Cr, Ru and Os were tested too, unless a doubt says otherwise, but are taken as open shells only where all four functionals prefer that by 8 kJ/mol or more, since exact exchange favours it. Other singlet molecules are restricted and untested. r²SCAN has no exact exchange, and usually puts barriers too low. Spin–orbit coupling is left out, but for the levels of free O, OH and halogen atoms, which are from separate first-order PBE0 runs in our DFT code.", "CCSD(T)": "On restricted Hartree–Fock orbitals with a frozen core, in def2-TZVPP, plus MP2's change on going to def2-QZVPP. It isn't extrapolated to a complete basis. Transition metals' outer s and p shells, and the d shells of Ga to Br and In to I, are correlated in these valence bases with no counterpoise correction, which overbinds their saddles and complexes (by up to 26 kJ/mol, or 39%, in a few tests in MP2).", "thermal_terms": "Ideal gases at 1 bar, of rigid rotors with unscaled harmonic vibrations, each in one conformer. The entropy of modes under about 100 cm⁻¹ is damped by Grimme's formula. All the methods share these terms.", "rates": "Transition-state theory from the free reactants over each saddle, with Eckart's tunnelling. That is in series with their meeting, as hard spheres 5 Å across, and with the products' parting, by detailed balance with such a meeting (or for a single product, with its falling apart at kT/h). They're forward rates, in the limit of high pressure, with any complex in a steady state. An error of 10 kJ/mol changes one eightfold at 300 °C. The shared entropies' error can be tenfold too, and isn't in the spread."}, "known_errors": ["Against measurements on small molecules, ωB97M-V missed three of our five marks. Its reaction enthalpies are off by 7 kJ/mol on average (8%) in 27 cases with no transition metal, which passed, and by 20 (24%) in 14 with one, which missed. Its 16 rates of abstraction are off threefold on average, which passed. Its 12 other rates are off twentyfold, and their changes between like cases by 106%, which missed. The worst are its only two of transition metals: Ti(NMe2)4 with NH3 is ten million times too slow, for no known reason, and Fe(CO)4 with H2, which changes spin, 20,000 times too fast. Its 20 activation energies are off by 7 kJ/mol (42%), which missed. In that order CCSD(T), which lacks that Ti case, is off by 6%, 16%, elevenfold, eightfold and 21%. Four more cases have no calculated rate. Nearly all the rates are of silanes and germanes, and none is of Mo, W, Ru, Rh or Ir, nor of an exchange between centres, a silylation, an addition to an oxo or a transfer of O.", "In 47 random cases with a rate, most of them small, a separate search from other random starts gave one over ten times higher in 1 (2%), by 300,000 times, and over ten times lower in 2.", "DFT refines only the potential's lowest saddle for a stage, unless that fails. "], "molecules": {"MoO2I2": {"spin": "singlet", "charges_e": ["Mo +0.75"], "dipole_D": 1.74, "symmetry_number": 2}, "HCl": {"spin": "singlet", "reacting_bonds": ["H–Cl 1.28 Å, order 0.99"], "dipole_D": 1.26, "symmetry_number": 1}, "MoO(OH)ClI2": {"spin": "singlet", "reacting_bonds": ["Mo–Cl 2.25 Å, order 1.05", "H–O 0.97 Å, order 0.93"], "charges_e": ["Mo +0.76"], "dipole_D": 1.48, "symmetry_number": 1}}, "the_parted_bond_in_the_product": "H–Cl 3.75 Å, order 0.00", "reaction_enthalpy_at_298_K_kJ_mol": {"ωB97M-V": 5.0, "PW6B95-D3(BJ)": -1.9, "PBE0-D3(BJ)": -3.8, "r²SCAN-D4": -0.6, "CCSD(T)": 17.9, "range": "21.7 kJ/mol, of values near zero", "signs": "differ"}, "of_which_zero_point_kJ_mol": 13.0, "reaction_entropy_at_298_K_J_mol_K": -135.5, "ωB97M-V_reaction_free_energy_at_1_bar_kJ_mol": {"100 °C": 55.8, "200 °C": 69.5, "300 °C": 83.2, "400 °C": 96.7}, "paths": [{"whole_spin": "singlet", "tries": 192, "path": "The lowest found. A lower one may exist.", "stages": [{"saddle_between": "the reactants' complex and the product, by descents in DFT", "imaginary_mode_cm-1": "988i", "enthalpy_over_the_free_reactants_at_298_K_kJ_mol": {"ωB97M-V": 59.7, "PW6B95-D3(BJ)": 51.0, "PBE0-D3(BJ)": 44.1, "r²SCAN-D4": 39.7, "CCSD(T)": 61.7, "range": "22.0 kJ/mol, 43% of their mean size", "signs": "agree"}, "of_which_zero_point_kJ_mol": 0.1, "entropy_at_298_K_J_mol_K": -146.3, "parting": ["H–Cl 1.61 Å, order 0.44"], "forming": ["Mo–Cl 2.77 Å, order 0.52", "H–O 1.18 Å, order 0.48"], "charge_on_the_first_reactants_atoms_e": 0.17, "structure_Å": "Mo 0.00 0.00 0.00; I -0.53 1.05 -2.27; I -1.85 0.21 1.75; O -0.15 -1.59 -0.38; O 1.66 0.12 0.57; Cl 0.65 2.59 0.76; H 1.57 1.27 0.79"}]}], "rates": {"°C": [100, 200, 300, 400], "log10_rate_constant_cm3_per_molecule_and_s": {"ωB97M-V": [-22.2, -20.4, -19.1, -18.3], "PW6B95-D3(BJ)": [-20.9, -19.4, -18.4, -17.6], "PBE0-D3(BJ)": [-20.0, -18.6, -17.7, -17.1], "r²SCAN-D4": [-19.4, -18.1, -17.3, -16.7], "CCSD(T)": [-22.4, -20.6, -19.3, -18.4], "range": [3.0, 2.5, 2.0, 1.7]}, "ωB97M-V_log10_chance_per_collision": [-12.7, -11.0, -9.8, -9.0], "ωB97M-V_limited_at_300_°C_by": "a saddle", "ωB97M-V_tunnelling_factor_at_the_highest_saddle": [2.0, 1.5, 1.3, 1.2]}, "doubts": ["A single product has to lose its energy in collisions, so at a reactor's low pressure the rate can be far lower, or the product may fall apart in another way.", "Some of these results are doubtful; see the notes after them."], "notes_on_the_results": {"doubts": ["On the potential the singlet saddle's descent towards the products stops in a strained form, about 26 kJ/mol over them. The way between the two wasn't sought, so the barrier may be higher."]}, "run_times": ["search over shapes, conformers and spins, with the learned potential OrbMol-v2, 3 runs (2 to 7 atoms): 10 to 29 s each on 4 vCPUs (AMD EPYC).", "ωB97X-D3(BJ) relaxations and vibrations, and single points in four functionals, in PySCF, 2 runs (5 to 7 atoms): 438 to 599 s each on 8 vCPUs (AMD EPYC).", "ωB97X-D3(BJ) relaxations and vibrations, and single points in four functionals, in PySCF (2 atoms): 8 s on 4 vCPUs (AMD EPYC).", "search for a reaction's path, with the learned potential OrbMol-v2, 2 runs (7 atoms): 97 to 138 s each on 16 vCPUs (AMD EPYC, Intel Xeon).", "ωB97X-D3(BJ) saddle search and vibrations, and single points in four functionals, in PySCF (7 atoms): 1,579 s on 8 vCPUs (Intel Xeon).", "CCSD(T) in a triple-zeta basis, and MP2 in that and a quadruple-zeta one, in PySCF, 2 runs (7 atoms): 1,257 to 1,991 s each on 16 vCPUs (AMD EPYC, Intel Xeon).", "CCSD(T) in a triple-zeta basis, and MP2 in that and a quadruple-zeta one, in PySCF (5 atoms): 1,362 s on 8 vCPUs (AMD EPYC).", "CCSD(T) in a triple-zeta basis, and MP2 in that and a quadruple-zeta one, in PySCF (2 atoms): 4 s on 4 vCPUs (AMD EPYC)."]}